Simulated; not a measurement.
{"material": "P4₂/mnm MgF₂(110) on Imma Zn₂SnO₄(001) [spinel (100)]", "family": "junctions of semiconductors and insulators", "design": {"substrate": "Zn2SnO4", "film": "MgF2", "fit": 1}, "method": "One abrupt interface between two stoichiometric slabs in vacuum, at 0 K, with the film strained to the substrate. Indices are on the axes of each space group's standard setting. Each crystal was relaxed beforehand in r²SCAN+rVV10 in VASP. The learned potential PET-MAD ranked its faces and endings, and with D3 chose the arrangement, and but for magnetic metals and some other magnets set the film's thinning and inner displacements and each slab's far face, which DFT holds as they are. r²SCAN+rVV10 in our DFT code (PAW, 480 eV, dipole correction) relaxed up to 6 Å on each side of the interface, and the same atoms of each slab alone, for up to three pairs of endings. The values are those of the pair with the highest work of separation less the cost of its two cuts, which is the potential's less what the bare slabs gain in DFT. Band edges are those of the unstrained bulk crystals in HSE06, plus any spin–orbit shift from r²SCAN in VASP, lined up by the atoms' potentials in each slab's middle, and followed to the interface along any field there.", "check_against_measurements": {"summary": "The valence offsets were compared with published measurements on 103 pairs, whatever face was measured, and the conduction offsets on 40, many of them derived from measured gaps. They were 0.91 and 0.93 eV off (root mean square). Half of the valence offsets were within 0.38 eV, but 19 missed by over 1 eV, and the worst by 3.9 eV. Sorted afterwards, those with a face that is said to be made neutral by a partly filled plane, or with a warning of a field, did no better than predicting no change, and those with a gap of over 6 eV were about 1.2 eV off. The work and the dipole are unchecked. About a fifth of the library was added after this comparison: most of its magnets, ordered alloys and semimetals, every crystal of over 24 atoms, and those with Pr, Nd or a noble gas.", "properties": {"valence offset": {"bar": "missed, with a mean error in a change of 0.92 eV, against a bar of 0.35 and 1.76 for predicting no change", "least_change_taken_as_resolved": "0.95 eV"}, "conduction offset": {"bar": "missed, with a mean error in a change of 0.70 eV, against a bar of 0.35 and 1.42 for predicting no change", "least_change_taken_as_resolved": "0.95 eV"}}}, "known_limit": "Our DFT code often warns that a k-mesh, which is shifted off Γ, lacks the crystal's symmetry. For 107 bulk crystals with that warning, the HSE06 gaps were within 0.1 eV of VASP's. Its effect on the slabs is untested.", "warnings": ["Zn₂SnO₄ is a small ordered cell, which stands for a crystal whose mixed atoms are usually disordered. Its gap and band edges may differ from a random one's by a few tenths of an eV.", "Nothing tests how far the two crystals would react in time, or whether this interface could be grown. Other faces, endings or oxygen contents can give very different values."], "caution": "Some of these results are doubtful; see the notes after them.", "substrate": {"formula": "Zn2SnO4", "space_group": "Imma", "lattice_lengths_A": [5.984, 6.236, 8.66], "face": "(001)", "cells_in_the_ending": 1, "outer_planes_before_relaxing": "Zn, Zn₂O₄ at 0.9 Å, Zn at 1.9 Å", "on_the_relaxed_bare_face": "each element's outermost atom lies at a depth of 0.0 Å for O, 0.3 Å for Zn and 2.9 Å for Sn", "hse06_gap_eV": 2.82, "r2scan_rvv10_gap_without_spin_orbit_coupling_eV": 1.53, "spin_orbit_coupling_included": true, "bare_ionisation_energy_eV": 6.52, "bare_electron_affinity_eV": 3.7}, "film": {"formula": "MgF2", "space_group": "P4_2/mnm", "lattice_lengths_A": [4.586, 4.586, 3.027], "face": "(110)", "cells_in_the_ending": 1, "outer_planes_before_relaxing": "F, Mg₂F₂ at 1.3 Å, F at 2.6 Å", "on_the_relaxed_bare_face": "each element's outermost atom lies at a depth of 0.0 Å for F and 1.1 Å for Mg", "note": "The lattice lengths are the unstrained crystal's, and the bare levels the strained film's.", "hse06_gap_eV": 9.63, "r2scan_rvv10_gap_without_spin_orbit_coupling_eV": 8.14, "spin_orbit_coupling_included": false, "bare_ionisation_energy_eV": 11.51, "bare_electron_affinity_eV": 1.88}, "fit": "2 cells of MgF₂(110) on 1 of Zn₂SnO₄(001), with [001] along [100], in 37.3 Å² and 156 atoms; the film is strained by −1.1% and −3.9% in the plane and +0.7% along its normal", "values": {"valence_offset_eV": -3.27, "conduction_offset_eV": 3.54, "work_of_separation_J_per_m2": 0.62, "shortest_distance_across_A": 2.03, "interface_dipole_eV": 1.72, "alignment": "straddling (type I), with the lower conduction edge in Zn₂SnO₄ and the higher valence edge in Zn₂SnO₄"}, "standard_errors": {}, "definitions": {"valence_offset_eV": "The film's valence edge less the substrate's.", "conduction_offset_eV": "The film's conduction edge less the substrate's.", "work_of_separation_J_per_m2": "The energy to part the interface into two relaxed slabs, with the film still strained.", "shortest_distance_across_A": "The shortest distance between an atom of the substrate and one of the film.", "interface_dipole_eV": "How far joining raises the film's levels against the substrate's, from where a common vacuum level puts them."}, "search": ["the learned potential PET-MAD, with D3's dispersion, relaxed 32 placings of 2 pairs of endings, and has a work of separation of 0.62 J/m² for this one", "Zn₂SnO₄ ends, before relaxing and in one cell of its face, in Zn, Zn₂O₄ at 0.9 Å, Zn at 1.9 Å", "MgF₂ ends, before relaxing and in one cell of its face, in F, Mg₂F₂ at 1.3 Å, F at 2.6 Å", "Zn₂SnO₄'s indices are on its ordered cell's axes, and its (001) is the (100) face of its parent spinel"], "other_endings": ["in the same DFT with Zn₂SnO₄ ending in Sn₂O₄, Zn at 1.2 Å, Zn₂O₄ at 2.2 Å, which ranks 0.07 J/m² behind: valence offset −4.95 eV, conduction offset +1.86 eV, dipole −0.21 eV and work of separation 0.55 J/m², with a bare ionisation energy of 6.77 eV for Zn₂SnO₄ and F–Sn nearest across (its joined cell's furthest atom, of F, moved 0.40 Å)"], "bonding": "shortest distance across 2.03 Å (Mg–O, the film's atom first); contacts within 1.17 times their covalent radii and 0.7 Å of both atoms' shortest: Mg–O 2.7 per nm² at 2.03 Å", "structure": {"cell_A": [[5.984, 0.0, 0.0], [0.0, 6.236, 0.0], [0.0, 0.0, 60.48]], "symbols": "O O Sn Sn O O Zn O O Zn Zn O O Zn O O Sn Sn O O Zn O O Zn Zn O O Zn O O Sn Sn O O Zn O O Zn Zn O O Zn O O Sn Sn O O Zn O O Zn Zn O O Zn O O Sn Sn O O Zn O O Zn Zn O O Zn O O Sn Sn O O Zn O O Zn Zn O O Zn F Mg Mg F F F F Mg Mg F F F F Mg Mg F F F F Mg Mg F F F F Mg Mg F F F F Mg Mg F F F F Mg Mg F F F F Mg Mg F F F F Mg Mg F F F F Mg Mg F F F F Mg Mg F F F F Mg Mg F F F", "substrate_atoms": 84, "positions_from_the_learned_potential_A": [[4.64, 4.68, 7.84], [1.34, 4.68, 7.84], [5.98, 6.23, 8.05], [5.98, 3.12, 8.05], [1.32, 1.56, 7.9], [4.66, 1.56, 7.9], [2.99, 4.67, 9.02], [5.98, 0.1, 10.06], [5.98, 3.01, 10.06], [1.52, 1.56, 10.05], [4.45, 1.56, 10.04], [2.99, 3.03, 10.17], [2.99, 0.08, 10.17], [5.98, 4.68, 11.08], [1.6, 1.56, 12.22], [4.38, 1.56, 12.22], [2.99, 3.12, 12.22], [2.99, 6.24, 12.22], [4.38, 4.68, 12.26], [1.6, 4.68, 12.26], [0.0, 1.56, 13.45], [2.99, 3.22, 14.26], [2.99, 6.13, 14.26], [4.49, 4.68, 14.39], [1.5, 4.68, 14.39], [0.0, 6.13, 14.52], [0.0, 3.22, 14.52], [2.99, 1.56, 15.33], [4.59, 4.68, 16.55], [1.4, 4.68, 16.55], [0.0, 0.0, 16.55], [0.0, 3.12, 16.55], [1.4, 1.56, 16.56], [4.59, 1.56, 16.56], [2.99, 4.68, 17.78], [0.0, 0.11, 18.59], [0.0, 3.01, 18.59], [1.5, 1.56, 18.72], [4.49, 1.56, 18.72], [2.99, 3.01, 18.84], [2.99, 0.11, 18.84], [0.0, 4.68, 19.66], [1.59, 1.56, 20.88], [4.39, 1.56, 20.88], [2.99, 3.12, 20.88], [2.99, 0.0, 20.88], [4.39, 4.68, 20.89], [1.59, 4.68, 20.89], [0.0, 1.56, 22.1], [2.99, 3.22, 22.92], [2.99, 6.13, 22.92], [4.49, 4.68, 23.05], [1.5, 4.68, 23.05], [0.0, 6.13, 23.17], [0.0, 3.22, 23.17], [2.99, 1.56, 23.99], [4.59, 4.68, 25.21], [1.4, 4.68, 25.21], [0.0, 0.0, 25.21], [0.0, 3.12, 25.21], [1.4, 1.56, 25.22], [4.59, 1.56, 25.22], [2.99, 4.68, 26.43], [5.98, 0.12, 27.25], [5.98, 3.02, 27.24], [1.5, 1.6, 27.38], [4.48, 1.6, 27.37], [2.99, 3.04, 27.53], [3.0, 0.12, 27.47], [5.98, 4.69, 28.29], [1.59, 1.57, 29.49], [4.36, 1.58, 29.53], [2.98, 3.12, 29.61], [2.97, 6.21, 29.47], [4.41, 4.65, 29.55], [1.58, 4.65, 29.55], [5.86, 1.84, 30.77], [2.67, 3.01, 31.68], [3.17, 6.01, 31.47], [4.9, 5.13, 31.61], [1.49, 4.63, 31.79], [0.43, 0.2, 31.67], [5.75, 3.38, 32.07], [2.07, 1.23, 32.14], [4.99, 2.76, 52.64], [4.99, 5.86, 51.18], [0.5, 2.75, 51.48], [0.5, 0.81, 51.43], [0.5, 4.67, 51.4], [4.99, 2.74, 50.05], [4.99, 5.87, 49.28], [4.99, 2.75, 48.07], [0.5, 5.87, 47.97], [0.5, 3.98, 48.03], [0.5, 1.52, 48.02], [4.99, 5.86, 46.71], [4.99, 2.75, 46.04], [4.99, 5.87, 44.74], [0.5, 2.75, 44.74], [0.5, 0.86, 44.74], [0.5, 4.63, 44.74], [4.99, 2.74, 43.44], [4.99, 5.87, 42.77], [4.99, 2.75, 41.47], [0.5, 5.87, 41.47], [0.5, 3.98, 41.48], [0.5, 1.52, 41.47], [4.99, 5.86, 40.18], [4.99, 2.75, 39.5], [4.99, 5.86, 38.2], [0.47, 2.73, 38.18], [0.5, 0.84, 38.26], [0.51, 4.63, 38.1], [4.98, 2.65, 36.91], [4.96, 6.02, 36.2], [5.08, 2.94, 33.93], [0.46, 5.87, 34.92], [0.52, 3.92, 34.95], [0.56, 1.55, 34.4], [4.95, 5.57, 33.71], [2.0, 2.76, 52.64], [2.0, 5.86, 51.18], [3.5, 2.75, 51.48], [3.5, 0.81, 51.43], [3.49, 4.67, 51.4], [2.0, 2.74, 50.05], [2.0, 5.87, 49.28], [2.0, 2.75, 48.07], [3.49, 5.87, 47.97], [3.49, 3.98, 48.03], [3.49, 1.52, 48.02], [2.0, 5.86, 46.71], [2.0, 2.75, 46.04], [2.0, 5.87, 44.74], [3.49, 2.75, 44.74], [3.49, 0.86, 44.74], [3.49, 4.63, 44.74], [2.0, 2.74, 43.44], [2.0, 5.87, 42.77], [2.0, 2.75, 41.47], [3.49, 5.87, 41.47], [3.49, 3.98, 41.48], [3.49, 1.52, 41.47], [2.0, 5.86, 40.18], [2.0, 2.75, 39.5], [2.0, 5.86, 38.21], [3.53, 2.73, 38.19], [3.49, 0.84, 38.27], [3.48, 4.62, 38.1], [2.01, 2.63, 36.92], [1.99, 6.05, 36.19], [2.03, 2.71, 35.05], [3.48, 5.84, 34.91], [3.54, 3.88, 34.86], [3.45, 1.53, 34.27], [1.96, 5.62, 33.7]], "relaxed_positions_A": [[4.64, 4.68, 7.84], [1.34, 4.68, 7.84], [5.98, 6.23, 8.05], [5.98, 3.12, 8.05], [1.32, 1.56, 7.9], [4.66, 1.56, 7.9], [2.99, 4.67, 9.02], [5.98, 0.1, 10.06], [5.98, 3.01, 10.06], [1.52, 1.56, 10.05], [4.45, 1.56, 10.04], [2.99, 3.03, 10.17], [2.99, 0.08, 10.17], [5.98, 4.68, 11.08], [1.6, 1.56, 12.22], [4.38, 1.56, 12.22], [2.99, 3.12, 12.22], [2.99, 6.24, 12.22], [4.38, 4.68, 12.26], [1.6, 4.68, 12.26], [0.0, 1.56, 13.45], [2.99, 3.22, 14.26], [2.99, 6.13, 14.26], [4.49, 4.68, 14.39], [1.5, 4.68, 14.39], [0.0, 6.13, 14.52], [0.0, 3.22, 14.52], [2.99, 1.56, 15.33], [4.59, 4.68, 16.55], [1.4, 4.68, 16.55], [0.0, 0.0, 16.55], [0.0, 3.12, 16.55], [1.4, 1.56, 16.56], [4.59, 1.56, 16.56], [2.99, 4.68, 17.78], [0.0, 0.11, 18.59], [0.0, 3.01, 18.59], [1.5, 1.56, 18.72], [4.49, 1.56, 18.72], [2.99, 3.01, 18.84], [2.99, 0.11, 18.84], [0.0, 4.68, 19.66], [1.59, 1.56, 20.88], [4.39, 1.56, 20.88], [2.99, 3.12, 20.88], [2.99, 0.0, 20.88], [4.39, 4.68, 20.89], [1.59, 4.68, 20.89], [0.0, 1.56, 22.1], [2.99, 3.22, 22.92], [2.99, 6.13, 22.92], [4.49, 4.68, 23.05], [1.5, 4.68, 23.05], [0.0, 6.13, 23.17], [0.0, 3.22, 23.17], [2.99, 1.56, 23.99], [4.59, 4.68, 25.21], [1.4, 4.68, 25.21], [0.0, 0.0, 25.21], [0.0, 3.12, 25.21], [1.4, 1.56, 25.22], [4.59, 1.56, 25.22], [2.99, 4.68, 26.43], [5.98, 0.12, 27.25], [5.98, 3.02, 27.24], [1.5, 1.6, 27.38], [4.48, 1.6, 27.37], [3.0, 3.04, 27.54], [3.0, 0.12, 27.47], [5.98, 4.69, 28.29], [1.6, 1.57, 29.5], [4.36, 1.58, 29.53], [2.98, 3.12, 29.61], [2.97, 6.2, 29.47], [4.41, 4.65, 29.55], [1.58, 4.65, 29.55], [5.87, 1.85, 30.75], [2.69, 3.01, 31.68], [3.16, 6.01, 31.47], [4.91, 5.14, 31.6], [1.49, 4.63, 31.79], [0.43, 0.21, 31.67], [5.77, 3.39, 32.06], [2.07, 1.23, 32.14], [4.99, 2.76, 52.65], [4.99, 5.87, 51.19], [0.5, 2.75, 51.49], [0.5, 0.82, 51.44], [0.5, 4.68, 51.41], [4.99, 2.74, 50.06], [4.99, 5.88, 49.29], [4.99, 2.75, 48.08], [0.5, 5.87, 47.98], [0.5, 3.98, 48.04], [0.5, 1.52, 48.03], [4.99, 5.86, 46.72], [4.99, 2.75, 46.05], [4.99, 5.87, 44.75], [0.5, 2.75, 44.75], [0.5, 0.86, 44.75], [0.5, 4.64, 44.75], [4.99, 2.75, 43.46], [4.99, 5.87, 42.78], [4.99, 2.75, 41.48], [0.5, 5.87, 41.48], [0.5, 3.98, 41.49], [0.5, 1.52, 41.48], [4.99, 5.86, 40.19], [4.99, 2.75, 39.51], [4.98, 5.86, 38.2], [0.47, 2.73, 38.19], [0.5, 0.84, 38.27], [0.51, 4.63, 38.1], [4.98, 2.64, 36.92], [4.96, 6.02, 36.2], [5.07, 2.97, 33.91], [0.45, 5.87, 34.91], [0.52, 3.92, 34.96], [0.55, 1.55, 34.39], [4.94, 5.53, 33.71], [1.99, 2.76, 52.65], [2.0, 5.87, 51.19], [3.49, 2.75, 51.49], [3.49, 0.82, 51.44], [3.49, 4.68, 51.41], [1.99, 2.74, 50.06], [1.99, 5.88, 49.29], [1.99, 2.75, 48.08], [3.49, 5.87, 47.98], [3.49, 3.98, 48.04], [3.49, 1.52, 48.03], [1.99, 5.86, 46.72], [1.99, 2.75, 46.05], [1.99, 5.87, 44.75], [3.49, 2.75, 44.75], [3.49, 0.86, 44.75], [3.49, 4.64, 44.75], [1.99, 2.75, 43.46], [1.99, 5.87, 42.78], [1.99, 2.75, 41.48], [3.49, 5.87, 41.48], [3.49, 3.98, 41.49], [3.49, 1.52, 41.48], [1.99, 5.86, 40.19], [1.99, 2.75, 39.51], [1.99, 5.87, 38.22], [3.52, 2.73, 38.2], [3.48, 0.84, 38.28], [3.47, 4.63, 38.11], [2.01, 2.62, 36.93], [1.99, 6.06, 36.19], [2.02, 2.7, 35.05], [3.48, 5.84, 34.91], [3.53, 3.87, 34.87], [3.44, 1.52, 34.26], [1.96, 5.61, 33.71]], "largest_force_eV_per_A": 0.036}, "notes_on_the_results": {"warnings": ["Alone, the slab of Zn₂SnO₄ has rearranged, moving an atom of Zn by 2.3 Å. Its bare levels are that slab's, and the work is measured against it."]}, "run_times": ["structure search with the learned potential PET-MAD and D3 (156 atoms): 432 s on 16 vCPUs (Intel Xeon).", "r²SCAN+rVV10 potentials and edges of a bulk crystal in our DFT code, 2 runs (6 to 14 atoms): 3 to 10 s each on 16 vCPUs (AMD EPYC).", "HSE06 band edges of a bulk crystal in our DFT code, 2 runs (6 to 14 atoms): 5 to 15 s each on 16 vCPUs (AMD EPYC, Intel Xeon).", "r²SCAN+rVV10 relaxation of a slab in our DFT code, 5 runs (72 to 156 atoms): 63 to 933 s each on 16 vCPUs (AMD EPYC).", "r²SCAN+rVV10 single point of a slab in our DFT code, 5 runs (72 to 156 atoms): 32 to 250 s each on 16 vCPUs (AMD EPYC)."]}